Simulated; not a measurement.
{"formula": "Sr6Au5As", "space_group": "Immm", "property": "plasma frequency and Fermi velocity", "method": {"name": "r²SCAN", "program": "The DFT code and BoltzTraP2 26.3.1", "known_error": "In our tests on 28 metals, its plasma frequencies missed the measured ones by 13% in the median and were mostly too high, most of all in the magnets Fe and FeSn, at 1.7 and 2.6 times the measured."}, "notes": ["BoltzTraP2 interpolated the bands from 2002 irreducible k-points. The sums over the Fermi surface are at 300 K, without spin–orbit coupling. The plasma frequency is Drude's, unscreened. All electrons are taken to have one mean free path λ, which isn't calculated. Correlations that make electrons heavier are left out."], "values": {"plasma_frequency_eV": 3.13, "rms_fermi_velocity_1e5_m_per_s": 4.63, "resistivity_times_mean_free_path_1e-16_ohm_m2": 25.1, "lowest_plasma_frequency_eV": 2.48, "highest_plasma_frequency_eV": 3.68, "resistivity_times_mean_free_path_along_best_axis_1e-16_ohm_m2": 19.5, "resistivity_times_mean_free_path_along_worst_axis_1e-16_ohm_m2": 37.3}, "structure": {"cell": {"a": 5.35, "b": 7.63, "c": 16.296}, "sites": [["Sr", "4g", 0, 0.2571, 0], ["Sr", "8l", 0, 0.2464, 0.3366], ["Au", "2b", 0, 0.5, 0.5], ["Au", "4i", 0, 0, 0.1657], ["Au", "4j", 0.5, 0, 0.3225], ["As", "2c", 0.5, 0.5, 0]], "relaxed_in": "r²SCAN", "starting_structure": "a guess, made by putting other elements into a known structure and scaling its cell"}, "ground_state": {"method": "r²SCAN", "program": "dft", "energy_above_hull_meV_per_atom": 63, "magnetic_order": "none"}, "notes_on_the_results": {"notes": ["The plasma frequency is 3.68 eV along b, 3.10 along a and 2.48 along c, with a root mean square of 3.13. On their own k-mesh, these sums have 0.48 states per eV and atom at the Fermi level.", "The resistivity times λ is 19.5 × 10⁻¹⁶ Ω m² along b, 24.2 along a and 37.3 along c, with a harmonic mean of 25.1."]}, "run_times": {"this_property": ["r²SCAN single point with band energies, 10 runs (12 atoms, 135 k-points): from 10 s (bands at 48 k-points) to 57 s (bands at 320 k-points) on 16 vCPUs (AMD EPYC), summing to 5.7 min.", "BoltzTraP2, band interpolation and Boltzmann transport, 5 runs (12 atoms, 5 bands): from 4 s (48 irreducible k-points) to 34 s (2,002 irreducible k-points) on 4 vCPUs (AMD EPYC), summing to 55 s.", "Together these used 95 vCPU-minutes."]}}